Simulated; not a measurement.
{"formula": "Ti5VS10", "space_group": "P-1", "property": "magnetic ground state among collinear orders", "method": {"name": "r²SCAN", "program": "dft", "known_error": "On metals of V to Ni other than oxides and halides in our tests, it told rightly whether a magnet has a net moment or is an antiferromagnet in 82 of 96, made strong magnets' net moments 14% too large on average, and gave moments to 13 of 22 that have no magnetic order. Its competing phases and elements may have used one too. Put on one zero, their energies agreed within 0.13 meV per atom in nine of ten, but about one magnetic run in fifty ended in another state."}, "notes": ["The moments are spins alone, and a site's is that within a sphere whose radius is about 0.4 of its atom's shortest bond.", "A label such as Ti1 counts that element's sites, in the structure's order.", "Plain r²SCAN's moments in the antiferromagnetic metals that we tested were about right where the measured ones are large, but 1 to 2 μB too high where those are about 2 μB or less. Plain r²SCAN also gives moments, small or large, to many metals that have no magnetic order.", "Without a U, r²SCAN can turn an insulating sulfide or selenide with moments into a metal, as r²SCAN did GaV₄S₈ in our tests, though most such metals had no gap in HSE06 either."], "caution": "Some of these results are doubtful; see the notes after them.", "structure": {"cell": {"a": 5.916, "b": 6.787, "c": 8.314, "alpha": 107.07, "beta": 110.89, "gamma": 89.96}, "sites": [["Ti", "1a", 0, 0, 0], ["Ti", "2i", 0.1977, 0.3991, 0.4021], ["Ti", "2i", 0.3937, 0.8066, 0.7897], ["V", "1e", 0.5, 0.5, 0], ["S", "2i", 0.0829, 0.7449, 0.4982], ["S", "2i", 0.1201, 0.6556, 0.8983], ["S", "2i", 0.2868, 0.1514, 0.9024], ["S", "2i", 0.3106, 0.055, 0.2963], ["S", "2i", 0.4845, 0.5441, 0.3001]], "relaxed_in": "r²SCAN", "starting_structure": "a guess, made by putting other elements into another crystal's structure, and relaxing or resizing it with learned potentials"}, "values": {"magnetic_order": "antiferromagnetic", "kind_of_order_is_decided_in_this_method": true, "net_moment_μB_per_formula_unit": 0.0, "site_moments_μB": {"Ti1": [0.11, -0.11], "Ti2": [0.15, -0.15], "Ti3": [0.07, -0.07], "V": [2.03, -2.03]}, "list_of_orders": [{"order": "the ground state's order (spins opposed in all of the V–V pairs at 5.92 Å, all at 6.79 Å and none at 8.30 Å)", "energy_meV_per_magnetic_atom": -14.9}, {"order": "spins opposed in none of the V–V pairs at 5.92 Å, all at 6.79 Å and none at 8.30 Å", "energy_meV_per_magnetic_atom": -7.6}, {"order": "spins opposed in all of the V–V pairs at 5.92 Å, none at 6.79 Å and none at 8.30 Å", "energy_meV_per_magnetic_atom": -4.3}, {"order": "spins opposed in all of the V–V pairs at 5.92 Å, all at 6.79 Å and all at 8.30 Å", "energy_meV_per_magnetic_atom": -3.6}, {"order": "parallel spins", "energy_meV_per_magnetic_atom": 0}]}, "ground_state": {"method": "r²SCAN", "program": "dft", "energy_above_hull_meV_per_atom": 2}, "notes_on_the_results": {"notes": ["By their coarse meshes of k-points, the list's energies can be several meV off.", "Spins are opposed in all of the V–V pairs at 5.92 Å and in all at 6.79 Å. The spins form alternating (1 −1 0) layers, 4.4 Å apart.", "This is the lowest state found from nine collinear starts. The list's distances and energies, per V, are from rougher runs with fewer k-points, on the structure relaxed from parallel spins. With the two compared states relaxed and with the full k-points, this state lies 22 meV per V below parallel spins. The list leaves out further states, from +1.8 up."]}}